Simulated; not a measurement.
{"property": "nucleation of a metal on a surface: a small cluster, flat against heaped", "metal": "W", "atoms": 3, "substrate": "bare β-Mo₂N(001)", "series": ["W clusters on bare β-Mo₂N(001), by the number of atoms", "Clusters of 3 atoms on bare β-Mo₂N(001), by the metal", "Clusters of 3 W atoms, by the substrate"], "slab": "The slab was cut from the bulk crystal, with 4 atomic layers. The lowest 2 are held at the bulk's places. Its cell has 96 atoms. In r²SCAN+rVV10 this slab is slightly lower with weak magnetic moments, which may be an artefact of the functional.", "method": "Plane-wave PAW DFT, with a dipole correction, a 3×3 k-mesh and 0.15 eV of Gaussian smearing, from which the energies are extrapolated to none. PBEsol (cutoff 510 eV) chose the structures. r²SCAN+rVV10 (510 eV) and RPBE (510 eV) relaxed those again wherever they give a value, with no wider search. All are on r²SCAN+rVV10's lattice. In the DFT code each final energy had a search for lower electronic states with collinear spins, which doesn't try every magnetic order. There is no spin–orbit, zero-point or thermal term, and no vibrations were calculated. The free atom is in each method's lowest state, which needn't be the real atom's.", "search": "The learned potentials PET-MAD-S v1.6.0 and PET-OMat-S v1.0.0 (with D3) and a third one relaxed 370 random, grown and altered starts, and any that split or came within 4.3 Å of its periodic image was dropped. PBEsol at 450 eV on a 2×2 k-mesh shifted off Γ began to relax 10 of their low structures, and went on with 5, of which 3 had the full settings. A potential also chose some of the relaxations' steps, but every structure here ends on DFT's own forces (at most 0.06 eV/Å, or 0.08 in the other relaxed methods).", "definitions": "A cluster is heaped if an atom sits on top of others, or stands over 1.2 Å above one and clearly further from the slab, so an upright one counts. Any other is called flat, and can be tilted, puckered or even three-dimensional. Either may be a saddle. One under which a bond of the slab has parted counts apart, as reacted. Reactions, alloying and defects weren't searched for. But for their difference, the energies are of the lower of flat and heaped, and a positive binding is a gain.", "known_errors": "This method missed our own marks against measurements. In r²SCAN+rVV10, dimers' binding on metals had a median error of 47% (0.09 eV; always guessing the measured median gives 34%), too strong in 6 of 14, with the right sign in 10 of 11 changes over 0.1 eV. Lone atoms' binding, nearly all on metals, had a median error of 26% (0.53 eV; always guessing the measured median gives 15%), too strong in 21 of 26, with the right sign in 48 of 62 changes over 0.1 eV. Whether the flat cluster of six is the lower gave the observed wetting in 50 of 59 pairs, and wrongly said 'wets' in 9 and 'does not wet' in 0, while guessing that metals alone are wetted gets 50. No nitride, silica or passivated face was among these. A search of twice the effort from another seed, on 25 random pairs of this sort, ended over 0.1 eV lower for 8 of 129 structures and as much higher for 1 (by at most 1.2 eV, or 11% of that one's binding against free atoms). It found 6 forms that the first hadn't, and missed 3. With a denser mesh (and a metal one layer thicker) or a wider sheet, the binding per atom of 12 clusters of four against free atoms moved by at most 0.09 eV (2%). Heaped less flat moved by at most 0.11 eV (10% of its mean size), but for one case whose new search missed the lowest heap, by 2.0 eV.", "doubts": ["Some of these results are doubtful; see the notes after them."], "energies_eV": {"binding per atom, against lone adatoms": {"PBEsol": 0.56, "r²SCAN+rVV10": 0.69, "RPBE": 0.64}, "binding of the last atom, against a lone adatom": {"PBEsol": 1.22, "r²SCAN+rVV10": 1.39, "RPBE": 1.24}, "energy per atom over the bulk metal": {"PBEsol": 2.21, "r²SCAN+rVV10": 2.34, "RPBE": 2.3}, "binding per atom, against free atoms": {"PBEsol": 6.93, "r²SCAN+rVV10": 6.01, "RPBE": 5.35}}, "agreement_on_the_sign": {"binding per atom, against lone adatoms": "all 3 methods agree"}, "forms_not_found": {"heaped": "The potentials' search gave no heaped structure, so DFT tried none."}, "reacted_over_the_lowest_intact_in_PBEsol_eV": -0.25, "structures_in_PBEsol": {"surface_cell_ang": [[12.01, 0.0], [0.0, 12.01]], "flat": {"shape": "planar", "raised_atoms": 0, "distances_between_neighbours_ang": [2.52, 2.53], "each_atom's_nearest_in_the_slab_ang": ["N 1.95", "Mo 2.47, Mo 2.49, Mo 2.71, Mo 2.81", "Mo 2.47, Mo 2.49, Mo 2.71, Mo 2.80"], "heights_over_the_clean_slab's_highest_atom_but_H_ang": [1.56, 1.22, 1.22], "largest_move_of_a_slab_atom_but_H_ang": 0.39, "bader_charge_e": 0.05, "atoms'_Hirshfeld_moments_muB": [0.0, 0.0, 0.0], "moment_of_the_cell_muB": 0.0, "work_function_eV": 4.02, "binding_within_the_cluster_lifted_off_and_frozen_eV": 7.33, "binding_of_that_frozen_cluster_to_the_slab_eV": 13.46, "distance_to_its_periodic_image_ang": 9.5, "atoms_from_its_middle_ang": ["W -0.74 -0.74 0.22", "W -1.00 1.75 -0.11", "W 1.75 -1.00 -0.11"], "nearest_slab_atoms_ang": ["N -1.15 -1.15 -1.64", "Mo -2.52 0.52 -1.63", "Mo 0.52 -2.52 -1.63", "Mo 0.79 0.79 -1.56", "Mo 3.48 -2.47 -1.60", "Mo -2.47 3.48 -1.60", "Mo 3.58 0.49 -1.62", "Mo 0.49 3.58 -1.62", "Mo -2.62 -2.62 -1.59", "Mo 2.04 -0.99 -3.38", "Mo -0.99 2.04 -3.38", "N -4.08 2.06 -1.40", "N 2.06 -4.08 -1.40"]}, "reacted": {"shape": "planar", "distances_between_neighbours_ang": [2.46, 2.47, 2.82], "each_atom's_nearest_in_the_slab_ang": ["N 1.98", "N 1.94", "Mo 2.50, Mo 2.53"], "heights_over_the_clean_slab's_highest_atom_but_H_ang": [1.68, 1.82, 1.49], "slab_bonds_parted": {"Mo–N": 3}, "largest_move_of_a_slab_atom_but_H_ang": 1.58, "bader_charge_e": 0.62, "atoms'_Hirshfeld_moments_muB": [0.0, 0.0, 0.0], "moment_of_the_cell_muB": 0.0, "work_function_eV": 3.85, "distance_to_its_periodic_image_ang": 9.2, "atoms_from_its_middle_ang": ["W -1.43 -0.62 0.02", "W 1.38 -0.71 0.15", "W 0.05 1.33 -0.17"], "nearest_slab_atoms_ang": ["N -0.01 -1.91 -0.48", "Mo -1.51 0.69 -2.06", "Mo 1.77 0.71 -1.88", "Mo -1.40 -2.43 -1.90", "Mo 1.53 -2.33 -1.95", "Mo -1.31 3.60 -1.93", "Mo 1.57 3.60 -1.98"]}}, "lone_adatom": {"binding_against_the_free_atom_eV": {"PBEsol": 6.37, "r²SCAN+rVV10": 5.32, "RPBE": 4.71}, "in_PBEsol": {"each_atom's_nearest_in_the_slab_ang": ["Mo 2.49, Mo 2.49, Mo 2.52, Mo 2.52"], "heights_over_the_clean_slab's_highest_atom_but_H_ang": [1.06], "largest_move_of_a_slab_atom_but_H_ang": 0.12, "bader_charge_e": -0.15, "atoms'_Hirshfeld_moments_muB": [0.0], "moment_of_the_cell_muB": 0.0, "work_function_eV": 3.85}}, "free_atom's_unpaired_electrons": {"PBEsol": 6.0, "r²SCAN+rVV10": 6.0, "RPBE": 6.0}, "bulk_metal_cohesive_energy_eV": {"PBEsol": 9.14, "r²SCAN+rVV10": 8.35, "RPBE": 7.66}, "clean_slab_in_PBEsol": {"work_function_eV": 3.91}, "other_runs": "Those of the lone adatom, the clean slab and the other references are in this pair's record of two atoms, and each smaller cluster's in its own.", "notes_on_the_results": {"doubts": ["With 1, 2 and 3 W a reacted structure lies lower in PBEsol, so the intact ones that the energies use are only metastable.", "The clean slab is magnetic in r²SCAN+rVV10, which may be an artefact, and the energies there include whatever of that magnetism the metal quenches."]}, "run_times": ["relaxations with a learned potential, and not DFT, 3 runs (99 atoms): 1 to 16 s each on one shared H100.", "search for a cluster's structures on the learned potential PET-MAD-S v1.6.0 (99 atoms): 413 s on 8 vCPUs (Intel Xeon).", "search for a cluster's structures on the learned potential PET-OMat-S v1.0.0 (99 atoms): 358 s on 8 vCPUs (Intel Xeon).", "PBEsol points of a first look at a cluster, in the DFT code, 4 runs (99 atoms): 134 to 453 s each on 16 vCPUs (AMD EPYC, Intel Xeon).", "PBEsol points of a first look at a cluster (first steps chosen on PET-OMat-S v1.0.0, corrected to them), in the DFT code, 4 runs (99 atoms): 205 to 674 s each on 16 vCPUs (Intel Xeon).", "PBEsol points of a first look at a cluster (first steps chosen on PET-MAD-S v1.6.0, corrected to them), in the DFT code, 2 runs (99 atoms): 222 to 483 s each on 16 vCPUs (AMD EPYC, Intel Xeon).", "PBEsol points that relax a cluster (first steps chosen on PET-MAD-S v1.6.0, corrected to them), in the DFT code (99 atoms): 1,439 s on 8 vCPUs (Intel Xeon).", "PBEsol points that relax a cluster (first steps chosen on PET-OMat-S v1.0.0, corrected to them), in the DFT code, 3 runs (99 atoms): 108 to 321 s each on 8 vCPUs (Intel Xeon).", "PBEsol points that relax a cluster, in the DFT code (99 atoms): 558 s on 8 vCPUs (Intel Xeon).", "PBEsol points that relax a cluster, with the search for lower states (first steps chosen on PET-OMat-S v1.0.0, corrected to them), in the DFT code, 2 runs (99 atoms): 561 to 773 s each on 32 vCPUs (AMD EPYC, Intel Xeon).", "PBEsol points that relax a cluster, with the search for lower states, in the DFT code (99 atoms): 1,071 s on 32 vCPUs (Intel Xeon).", "r²SCAN+rVV10 points that relax a cluster, with the search for lower states (first steps chosen on PET-OMat-S v1.0.0, corrected to them), in the DFT code (99 atoms): 1,604 s on 32 vCPUs (Intel Xeon).", "RPBE points that relax a cluster, with the search for lower states (first steps chosen on PET-OMat-S v1.0.0, corrected to them), in the DFT code (99 atoms): 1,589 s on 32 vCPUs (Intel Xeon).", "PBEsol single points of a cluster lifted off its slab, with the search for lower states, in the DFT code (3 atoms): 55 s on 8 vCPUs (Intel Xeon)."]}